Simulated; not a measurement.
{"formula": "Ba3CaGe2O6", "space_group": "P-3m1", "property": "effective masses", "method": {"name": "r²SCAN without spin–orbit coupling or phonons, as the bare bands' conductivity masses, averaged over each edge's carriers at 300 K", "program": "The DFT code and BoltzTraP2 26.3.1", "known_error": "In our tests against HSE06 with spin–orbit coupling, r²SCAN's mean masses were 8% off for the electrons of 12 semiconductors and 13% off for the holes of nine, which were mostly too light."}, "notes": ["A carrier's mass is the harmonic mean over directions.", "The distance to the next band is the least at one k-point, among the states within 0.1 eV of the edge.", "The remaining notes are on the crystal's structure and ground state.", "The gap in r²SCAN is typically 20 to 30% too narrow, by our tests."], "structure": {"cell": {"a": 5.935, "c": 6.988}, "sites": [["Ba", "1a", 0, 0, 0], ["Ba", "2d", "1/3", "2/3", 0.357], ["Ca", "1b", 0, 0, 0.5], ["Ge", "2d", "1/3", "2/3", 0.8306], ["O", "6i", 0.1782, 0.8218, 0.6976]], "relaxed_in": "r²SCAN", "starting_structure": "a guess, made by putting other elements into another crystal's structure, and relaxing or resizing it with learned potentials"}, "values": {"electron_mass_mₑ": 1.1, "electron_masses_by_direction_mₑ": {"in the ab plane": 0.8, "along c": 3.0}, "electron_density_of_states_mass_mₑ": 2.0, "effective_density_of_conduction_states_at_300_K_per_cm3": 6.9e+19, "conduction_bottom_at": "A", "distance_to_the_next_conduction_band_eV": 0.0, "hole_mass_mₑ": 1.1, "hole_masses_by_direction_mₑ": {"in the ab plane": 0.9, "along c": 2.5}, "hole_density_of_states_mass_mₑ": 1.2, "effective_density_of_valence_states_at_300_K_per_cm3": 3.2e+19, "valence_top_at": "Γ", "distance_to_the_next_valence_band_eV": 1.09}, "ground_state": {"method": "r²SCAN", "program": "dft", "energy_above_hull_meV_per_atom": 0, "magnetic_order": "none"}, "notes_on_the_results": {"notes": ["Two bands meet at the conduction bottom."]}, "run_times": {"this_property": ["r²SCAN single point with band energies (12 atoms, 4×4×4 k-mesh, bands at 38 k-points): 7 s on 4 vCPUs (AMD EPYC).", "r²SCAN single point with band energies, 5 runs (12 atoms, 4×4×4 k-mesh): from 10 s (bands at 220 k-points) to 12 s (bands at 320 k-points) on 16 vCPUs (AMD EPYC), summing to 53 s.", "BoltzTraP2, band interpolation and Boltzmann transport (12 atoms, 3 bands, 596 irreducible k-points): 15 s on 4 vCPUs (Intel Xeon).", "Together these used 16 vCPU-minutes."]}}